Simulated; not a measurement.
{"formula": "Ti5GaAl4", "space_group": "P4/mmm", "property": "orbital make-up of the electronic states", "method": {"name": "r²SCAN, with Löwdin's projections of the states", "program": "our DFT code", "known_error": "In our tests on 61 crystals, our DFT code and VASP agreed within 0.05 eV on a centre and 1 point on a share nine times in ten, but another choice of orbitals often changes a share by 10 to 60% of itself, and typically moves a centre by 0.1 eV, or by 0.3 for an early metal's d and 0.7 for a metal's p."}, "notes": ["Our DFT code projects the states on free atoms' orbitals, made orthogonal by Löwdin's method, and our own script averages over energy, so counts and shares are approximate.", "A shell's centre is the mean energy of the middle 80% of its filled states, over all its element's atoms, and its marks are the means around their 10% and 90% points. Its count includes its share of the bonds, so a formally empty shell has one too.", "Energies are from the Fermi level, and states are counted down to −17 eV. A shell may have gaps between its marks, so its centre is a mean and needn't be a level. Weight in a distant band can pull a mark far out, and the centre too.", "Densities of states are of both spins, and are converged to about 5%, except beside narrow peaks and in dips. Those at the Fermi level are averaged over about 0.1 eV, so beside a steep edge they take in its tail.", "The rest of the states lies in shells that aren't named, such as most elements' outer s, or in no orbital, as between the atoms. Most metals' empty p shells aren't projected on, so their neighbours' counts and shares take in part of that weight."], "values": {"filled_shells": {"Ti 3d": {"electrons_per_atom": 3.0, "centre_eV": -1.38, "lower_mark_eV": -4.0, "upper_mark_eV": -0.2}, "Ga 4s": {"electrons_per_atom": 1.1, "centre_eV": -6.93, "lower_mark_eV": -9.6, "upper_mark_eV": -3.3}, "Ga 4p": {"electrons_per_atom": 2.4, "centre_eV": -3.22, "lower_mark_eV": -7.6, "upper_mark_eV": -1.0}, "Al 3p": {"electrons_per_atom": 2.4, "centre_eV": -2.98, "lower_mark_eV": -6.6, "upper_mark_eV": -0.9}}, "states_at_the_fermi_level_per_eV_per_atom": 0.75, "mean_states_per_eV_per_atom_in_ranges_from_the_fermi_level": {"−1.5 to 0 eV": 0.73, "−0.3 to 0 eV": 0.92, "0 to 0.3 eV": 0.7, "0 to 1.5 eV": 0.7}, "shares_at_the_fermi_level_percent": {"Ti 3d": 81, "Al 3p": 9, "Ga 4p": 2, "the rest": 7}, "states_at_the_fermi_level_per_eV_per_atom_of_its_element": {"Ti 3d": 1.22, "Ga 4s": 0.009, "Ga 4p": 0.16, "Al 3p": 0.18}}, "structure": {"cell": {"a": 2.809, "c": 20.197}, "sites": [["Ti", "1a", 0, 0, 0], ["Ti", "2g", 0, 0, 0.2013], ["Ti", "2g", 0, 0, 0.4028], ["Ga", "1d", 0.5, 0.5, 0.5], ["Al", "2h", 0.5, 0.5, 0.1007], ["Al", "2h", 0.5, 0.5, 0.3021]], "relaxed_in": "r²SCAN", "starting_structure": "a guess, made by putting other elements into another crystal's structure, and relaxing or resizing it with learned potentials"}, "ground_state": {"method": "r²SCAN", "program": "our DFT code", "energy_above_hull_meV_per_atom": 6, "magnetic_order": "none"}, "notes_on_the_results": {"notes": ["Within 1.5 eV of the Fermi level the density of states, per eV and atom and averaged over about 0.1 eV, is highest (1.02) at −0.30 eV. Within 1.5 eV of the Fermi level it is lowest (0.43) at −1.10 eV."]}, "run_times": {"this_property": ["Our DFT code, r²SCAN single point with density of states (10 atoms, 507 k-points, 2,116-point k-mesh for the density of states): 15 s on 16 vCPUs (AMD EPYC)."]}}